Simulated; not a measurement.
{"formula": "HgGeF5", "space_group": "P-1", "property": "Bader charges", "method": {"name": "r²SCAN+rVV10, with Bader's analysis of the density", "program": "our DFT code", "known_error": "In our tests on over 100 crystals, our DFT code's and VASP's mean charges of an element differed by 0.01 e in the median, and by about 0.3 e at most, in perchlorates, where our DFT code's match a calculation with all the electrons."}, "notes": ["A Bader charge is not an oxidation state: in a salt it's usually smaller, and in an alloy it also counts how the atoms share the space.", "Our own script averages the atoms' charges, and gives any maximum of the density on a bond between two like atoms of a non-metal or metalloid to those atoms.", "The values leave out spin–orbit coupling.", "The remaining notes are on the crystal's structure and ground state.", "The gap of a halide in r²SCAN+rVV10 is typically 25 to 35% too narrow, by our tests."], "caution": "The crystal's structure or ground state is in some doubt; see the notes after the results.", "values": {"mean_charges_e": {"Hg": 0.82, "Ge": 2.79, "F": -0.72}, "mean_basin_volumes_Å3": {"Hg": 23.5, "Ge": 5.5, "F": 14.2}}, "structure": {"cell": {"a": 5.506, "b": 5.641, "c": 7.128, "alpha": 69.27, "beta": 80.82, "gamma": 92.34}, "sites": [["Hg", "2i", 0.4124, 0.5965, 0.3385], ["Ge", "1a", 0, 0, 0], ["Ge", "1b", 0, 0, 0.5], ["F", "2i", -0.0138, 0.3324, 0.3896], ["F", "2i", 0.1143, 1.0483, 0.7242], ["F", "2i", 0.2427, 0.7961, 0.0646], ["F", "2i", 0.2033, 0.2633, 0.9669], ["F", "2i", 0.3087, 0.0401, 0.3724]], "relaxed_in": "r²SCAN+rVV10", "starting_structure": "a guess, made by putting other elements into another crystal's structure, and relaxing or resizing it with learned potentials"}, "ground_state": {"method": "r²SCAN+rVV10", "program": "our DFT code", "energy_above_hull_meV_per_atom": 0, "magnetic_order": "none"}, "notes_on_the_results": {"notes": ["The remaining notes are on the crystal's structure and ground state.", "The crystal's relaxation moved far from the starting structure."]}, "run_times": {"this_property": ["Our DFT code, r²SCAN+rVV10 single point with Bader charges (14 atoms, 200 k-points): 18 s on 16 vCPUs (AMD EPYC)."]}}